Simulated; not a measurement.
{"property": "how strain changes a point defect's energies", "host": "bixbyite In2O3", "formula": "In2O3", "defect": "an interstitial H paired with an interstitial O", "symbol": "H_i–O_i", "method": "Plane-wave PAW DFT, in a supercell of 160 sites with one k-point away from Γ, Gaussian smearing of 0.01 eV and no symmetry, at 0 K and without vibrations, dispersion or spin–orbit coupling. Each charge starts from its own lowest site, structure and spin, which a search of many sites, rebonded shapes and random moves had found in r²SCAN and HSE06, without strain and with an older build. HSE06 relaxed the atoms to 0.005 eV/Å without strain, and to 0.01 at each strain of the series. DD-r²SCAN and r²SCAN each moved the atoms again, without strain. Each method has its own lattice and elastic constants, and its cutoff's middle is 510 eV in HSE06, 570 eV in DD-r²SCAN and 570 eV in r²SCAN. DD-r²SCAN is a dielectric-dependent global hybrid on r²SCAN, whose 23.2% of exact exchange is the inverse of r²SCAN's optical permittivity. Each relaxed cell was searched for lower electronic states, with an open shell's net spin held. A strained one starts from the unstrained structure and magnetic order, so another form may come lower under strain. Dipoles come from the stress less the perfect supercell's, averaged over the defect's own symmetry. Charged formation energies have Kumagai and Oba's correction, with r²SCAN's static permittivity and its slope in the strain. Their dipoles take the band edge's own slope, in place of the program's estimated offset.", "known_error": "Against measurements, and as a share of their mean size, HSE06 missed the volumes of 12 dopants in Si, Ge, GaAs and diamond by 20% on average, the pressure shifts of 16 levels in Si, Ge, GaAs and InP by 19%, and the traceless dipoles of 6 defects in Si and diamond by 26%, with every clear sign right. Most of those levels' shifts are largely the band's own. No other host was checked, and so no oxide or nitride.", "definitions": "Strain and stress are positive in tension. The conventional cell's a lies along x and its b in the plane of x and y, and tensors are listed as xx, yy, zz, yz, xz and xy. The elastic dipole is minus the formation energy's slope in the strain, with the atoms' chemical potentials fixed. The relaxation volume is that energy's slope in the pressure, where 1 Å³ is 6.24 meV/GPa. It's the crystal's change of volume at a fixed number of sites. An atom's listed neighbours are only its nearest, and may leave out bonds that are over about a tenth longer. A charged defect's values depend on where its electrons go, and have the Fermi level tied to the valence band's top unless they name the conduction band. Where a strain splits either edge, dipoles and slopes take its mean, while the series takes the highest valence state and the lowest conduction one. Under biaxial strain the crystal is a film on the named plane with a free face, and under uniaxial stress a bar along the named direction with free sides, both by linear elasticity. Planes or directions that are alike in HSE06 are listed apart where another method tells them apart. They may be alike only by chance. Otherwise that method's state has less symmetry, or a slight distortion was averaged away in HSE06, and then which of them is singled out is arbitrary. Slopes are for the printed orientation under each equivalent plane or direction. The series takes at each sign the one that lowers the energy most, as if the defect could turn. Each charge is oriented and turned by itself, so the difference of two charges' printed slopes needn't be a level's. The values hold only for the printed form and its copies under the host's symmetry. Any form on an unlike site or along an unlike bond wasn't strained, though it can lie close in energy and have slopes of the other sign.", "notes": ["At the charge +2: In the search this pair lay above its separated parts at every Fermi level, so it isn't bound, and would last only while they can't move.", "All the methods share a supercell and k-point that needn't have the host's symmetry. Where an unpaired electron has nearly equal orbitals to choose from, that can pick one or turn the dipole."], "host_crystal": {"space_group": "Ia-3", "a_b_c_Å": {"HSE06": [10.139, 10.139, 10.139], "DD-r²SCAN": [10.079, 10.079, 10.079], "r²SCAN": [10.157, 10.157, 10.157]}, "volume_per_atom_Å3": {"HSE06": 13.03, "DD-r²SCAN": 12.8, "r²SCAN": 13.1}, "bulk_modulus_GPa": {"HSE06": 171, "DD-r²SCAN": 186, "r²SCAN": 169}, "elastic_constants_in_HSE06_GPa": {"C11": 260, "C12": 127, "C44": 67}, "band_gap_eV": {"HSE06": 2.64, "DD-r²SCAN": 3.67, "r²SCAN": 1.67}, "gap_under_pressure_meV_per_GPa": {"HSE06": 37.1, "DD-r²SCAN": 35.6, "r²SCAN": 33.7}, "dipole_to_add_per_unit_charge_for_the_conduction_band_in_HSE06_eV": [6.3, 6.3, 6.3, 0.0, 0.0, 0.0]}, "states": [{"charge": 2, "net_spin_μB": 1, "structure_in_HSE06": {"point_group_within_0.04_Å": "1", "in_words": "One H lies between the sites, with 1 O at 0.97 Å. One O lies between the sites, with 1 O at 1.31 Å and 1 In at 2.18 Å. The host's other largest moves are O by 0.50 Å, In by 0.40 Å, O by 0.33 Å and In by 0.32 Å. The largest moments, in μB, are 0.52 on O and 0.37 on O.", "nearest_atoms_Å": ["H -1.01 -0.49 -1.25", "O 1.01 0.48 1.25", "O -1.41 0.14 -1.88", "O 0.24 0.40 0.20", "In 2.55 2.04 1.24", "In -0.14 2.03 -1.24"]}, "Bader_charges_and_volumes_in_HSE06": "H +0.60 e and 1.5 Å³; O -0.34 e and 10.3 Å³; the perfect host's In +1.97 e and 12.1 Å³; the perfect host's O -1.32 e and 13.6 Å³", "elastic_dipole_eV": {"HSE06": [15.9, 16.1, 13.4, -2.2, 0.0, 2.7], "DD-r²SCAN": [16.3, 16.4, 13.9, -2.3, -0.1, 3.1], "r²SCAN": [14.6, 15.8, 13.4, -2.2, 0.4, 2.5]}, "relaxation_volume_Å3": {"HSE06": 14.2, "DD-r²SCAN": 13.4, "r²SCAN": 13.8}, "relaxation_volume_with_the_Fermi_level_at_the_conduction_band_Å3": {"HSE06": 26.1, "DD-r²SCAN": 24.8, "r²SCAN": 24.6}, "slopes_of_the_formation_energy": {"meV_per_%_of_biaxial_strain": {"(0 0 1)": {"HSE06": -188, "DD-r²SCAN": -186, "r²SCAN": -170}, "(0 1 0)": {"HSE06": -136, "DD-r²SCAN": -136, "r²SCAN": -122}, "(1 0 0)": {"HSE06": -140, "DD-r²SCAN": -139, "r²SCAN": -146}}, "meV_per_%_of_strain_under_uniaxial_stress": {"[1 1 0]": {"HSE06": -100, "DD-r²SCAN": -105, "r²SCAN": -91}, "[1 -1 0]": {"HSE06": -27, "DD-r²SCAN": -24, "r²SCAN": -24}, "[1 0 -1]": {"HSE06": -46, "DD-r²SCAN": -48, "r²SCAN": -36}, "[1 0 1]": {"HSE06": -46, "DD-r²SCAN": -46, "r²SCAN": -47}, "[0 1 -1]": {"HSE06": -77, "DD-r²SCAN": -78, "r²SCAN": -79}, "[0 1 1]": {"HSE06": -18, "DD-r²SCAN": -18, "r²SCAN": -20}}}}, {"charge": 1, "net_spin_μB": 0, "structure_in_HSE06": {"point_group_within_0.1_Å": "1", "in_words": "One H lies between the sites, with 1 O at 1.01 Å. One O lies between the sites, with 1 O at 1.45 Å, 1 H at 1.47 Å and 2 In at 2.12 to 2.25 Å. One O has 1 O at 1.45 Å and 3 In at 2.15 to 2.25 Å, and lies 0.57 Å from a site of O, which in the perfect crystal has 4 neighbours at a mean 2.18 Å. The host's other largest moves are In by 0.33 Å.", "nearest_atoms_Å": ["O 0.20 -0.63 -0.01", "O -1.08 -0.01 -0.27", "H 0.89 0.64 0.28", "O 1.35 1.50 0.03", "In 0.12 -2.14 1.48", "In -2.30 0.56 1.41", "In -2.24 -1.66 -1.24", "In 0.36 0.58 -1.89"]}, "Bader_charges_and_volumes_in_HSE06": "H +0.63 e and 1.2 Å³; O -0.72 e and 10.8 Å³; O -0.73 e and 10.5 Å³", "elastic_dipole_eV": {"HSE06": [12.2, 10.1, 15.0, -1.6, 0.0, -0.4], "DD-r²SCAN": [12.6, 10.6, 15.4, -1.7, 0.0, -0.4], "r²SCAN": [11.9, 9.9, 14.8, -1.6, 0.0, -0.2]}, "relaxation_volume_Å3": {"HSE06": 11.6, "DD-r²SCAN": 11.1, "r²SCAN": 11.6}, "relaxation_volume_with_the_Fermi_level_at_the_conduction_band_Å3": {"HSE06": 17.6, "DD-r²SCAN": 16.8, "r²SCAN": 17.0}, "slopes_of_the_formation_energy": {"meV_per_%_of_biaxial_strain": {"(0 0 1)": {"HSE06": -77, "DD-r²SCAN": -76, "r²SCAN": -70}, "(0 1 0)": {"HSE06": -173, "DD-r²SCAN": -173, "r²SCAN": -168}, "(1 0 0)": {"HSE06": -131, "DD-r²SCAN": -134, "r²SCAN": -129}}, "meV_per_%_of_strain_under_uniaxial_stress": {"[1 1 0]": {"HSE06": -21, "DD-r²SCAN": -21, "r²SCAN": -21}, "[1 -1 0]": {"HSE06": -31, "DD-r²SCAN": -31, "r²SCAN": -27}, "[1 0 -1]": {"HSE06": -58, "DD-r²SCAN": -59, "r²SCAN": -57}, "[1 0 1]": {"HSE06": -59, "DD-r²SCAN": -60, "r²SCAN": -58}, "[0 1 -1]": {"HSE06": -65, "DD-r²SCAN": -69, "r²SCAN": -65}, "[0 1 1]": {"HSE06": -23, "DD-r²SCAN": -23, "r²SCAN": -22}}}}, {"charge": -1, "net_spin_μB": 0, "structure_in_HSE06": {"point_group_within_0.1_Å": "3", "in_words": "One H lies between the sites, with 1 O at 0.96 Å. One O lies between the sites, with 1 H at 0.96 Å, 3 In at 2.19 Å and 3 O at 2.44 Å. The host's other largest moves are O by 0.40 Å, O by 0.40 Å and O by 0.39 Å.", "nearest_atoms_Å": ["H 0.28 -0.28 -0.28", "O -0.28 0.28 0.28", "In -2.08 -0.74 -0.44", "In 0.44 2.08 -0.74", "In 0.74 -0.44 2.08", "O 1.87 1.35 0.67", "O -0.67 -1.88 1.35", "O -1.35 0.67 -1.88"]}, "Bader_charges_and_volumes_in_HSE06": "H +0.54 e and 1.9 Å³; O -1.22 e and 10.6 Å³", "elastic_dipole_eV": {"HSE06": [12.9, 12.9, 12.9, -2.4, 2.4, 2.4], "DD-r²SCAN": [13.3, 13.3, 13.3, -2.6, 2.6, 2.6], "r²SCAN": [12.2, 12.2, 12.2, -2.4, 2.4, 2.4]}, "relaxation_volume_Å3": {"HSE06": 12.1, "DD-r²SCAN": 11.5, "r²SCAN": 11.6}, "relaxation_volume_with_the_Fermi_level_at_the_conduction_band_Å3": {"HSE06": 6.1, "DD-r²SCAN": 5.8, "r²SCAN": 6.2}, "slopes_of_the_formation_energy": {"meV_per_%_of_biaxial_strain": {"(0 0 1), (0 1 0), (1 0 0)": {"HSE06": -132, "DD-r²SCAN": -132, "r²SCAN": -122}}, "meV_per_%_of_strain_under_uniaxial_stress": {"[1 1 0], [1 0 1], [0 1 -1]": {"HSE06": -77, "DD-r²SCAN": -80, "r²SCAN": -73}, "[1 -1 0], [1 0 -1], [0 1 1]": {"HSE06": -12, "DD-r²SCAN": -11, "r²SCAN": -10}}}}], "levels": [{"transition": "(+2/+1)", "notes": ["In r²SCAN it lies outside the gap."], "above_the_valence_band_eV": {"HSE06": 0.57, "DD-r²SCAN": 0.98, "r²SCAN": -0.12}, "growth_of_its_distance_from_the_valence_band_meV_per_GPa": {"HSE06": -16, "DD-r²SCAN": -14, "r²SCAN": -14}, "growth_of_its_distance_from_the_conduction_band_meV_per_GPa": {"HSE06": 53, "DD-r²SCAN": 50, "r²SCAN": 48}}, {"transition": "(+1/-1)", "above_the_valence_band_eV": {"HSE06": 1.9, "DD-r²SCAN": 2.3, "r²SCAN": 1.08}, "growth_of_its_distance_from_the_valence_band_meV_per_GPa": {"HSE06": 1, "DD-r²SCAN": 1, "r²SCAN": 0}, "growth_of_its_distance_from_the_conduction_band_meV_per_GPa": {"HSE06": 36, "DD-r²SCAN": 34, "r²SCAN": 34}}], "agreement_of_the_methods": "Each of the defect's volumes and slopes has 3 methods. Of the 30 that aren't close to zero, they agree on every sign, and their range is a median 6% of the largest size. They agree on the order of the charges' volumes.", "series_in_HSE06": {"hydrostatic_pressure": {"volume_change_%": [-1.5, 0.0, 1.5], "pressure_GPa": [2.66, 0.0, -2.47], "band_gap_eV": [2.734, 2.637, 2.543], "charge_+2": {"change_in_formation_energy_meV": [228, 0, -224], "the_same_at_the_conduction_band_meV": [421, 0, -412], "mean_distance_from_H_to_its_1_nearest_O_Å": [0.975, 0.974, 0.974], "mean_distance_from_O_to_its_1_nearest_O_Å": [1.306, 1.306, 1.306]}, "charge_+1": {"change_in_formation_energy_meV": [189, 0, -183], "the_same_at_the_conduction_band_meV": [285, 0, -278], "mean_distance_from_H_to_its_1_nearest_O_Å": [1.013, 1.011, 1.009], "mean_distance_from_O_to_its_1_nearest_O_Å": [1.447, 1.448, 1.45]}, "charge_-1": {"change_in_formation_energy_meV": [195, 0, -192], "mean_distance_from_H_to_its_1_nearest_O_Å": [0.962, 0.962, 0.962], "mean_distance_from_O_to_its_1_nearest_H_Å": [0.962, 0.962, 0.962]}, "(+2/+1)_above_the_valence_band_eV": [0.534, 0.573, 0.613], "(+1/-1)_above_the_valence_band_eV": [1.903, 1.895]}, "biaxial_strain_on_(0 0 1)_unless_another_is_named": {"strain_%": [-2.0, -1.0, 0.0, 1.0, 2.0], "stress_GPa": [-5.54, -2.7, 0.0, 2.56, 4.99], "volume_change_per_unit_strain": 1.02, "band_gap_eV": [2.72, 2.685, 2.637, 2.558, 2.467], "rise_of_the_valence_top_beyond_its_mean_slope_meV": [38, 15, 0, 13, 33], "charge_+2": {"plane": ["(0 1 0)", "(0 1 0)", null, "(0 0 1)", "(0 0 1)"], "change_in_formation_energy_meV": [341, 165, 0, -165, -320], "the_same_at_the_conduction_band_meV": [506, 260, 0, -324, -660], "mean_distance_from_H_to_its_1_nearest_O_Å": [0.973, 0.974, 0.974, 0.975, 0.975], "mean_distance_from_O_to_its_1_nearest_O_Å": [1.307, 1.306, 1.306, 1.306, 1.306]}, "charge_+1": {"plane": ["(0 0 1)", "(0 0 1)", null, "(0 1 0)", "(0 1 0)"], "change_in_formation_energy_meV": [187, 91, 0, -159, -310], "the_same_at_the_conduction_band_meV": [270, 139, 0, -239, -481], "mean_distance_from_H_to_its_1_nearest_O_Å": [1.017, 1.014, 1.011, 1.012, 1.011], "mean_distance_from_O_to_its_1_nearest_O_Å": [1.45, 1.45, 1.448, 1.449, 1.451]}, "charge_-1": {"change_in_formation_energy_meV": [246, 122, 0, -140, -278], "mean_distance_from_H_to_its_1_nearest_O_Å": [0.961, 0.961, 0.962, 0.962, 0.962], "mean_distance_from_O_to_its_1_nearest_H_Å": [0.961, 0.961, 0.962, 0.962, 0.962]}, "(+2/+1)_above_the_valence_band_eV": [0.419, 0.499, 0.573, 0.579, 0.583]}, "uniaxial_stress_along_[1 1 0]_unless_another_is_named": {"strain_%": [-1.0, 0.0, 1.0], "stress_GPa": [-1.81, 0.0, 1.74], "volume_change_per_unit_strain": 0.35, "band_gap_eV": [2.654, 2.637, 2.612], "rise_of_the_valence_top_beyond_its_mean_slope_meV": [5, 0, 3], "charge_+2": {"direction": ["[0 1 1]", null, "[1 1 0]"], "change_in_formation_energy_meV": [25, 0, -93], "the_same_at_the_conduction_band_meV": [58, 0, -144], "mean_distance_from_H_to_its_1_nearest_O_Å": [0.974, 0.974, 0.974], "mean_distance_from_O_to_its_1_nearest_O_Å": [1.306, 1.306, 1.306]}, "charge_+1": {"direction": ["[1 1 0]", null, "[0 1 -1]"], "change_in_formation_energy_meV": [27, 0, -62], "the_same_at_the_conduction_band_meV": [44, 0, -88], "mean_distance_from_H_to_its_1_nearest_O_Å": [1.013, 1.011, 1.011], "mean_distance_from_O_to_its_1_nearest_O_Å": [1.449, 1.448, 1.449]}, "charge_-1": {"direction": ["[1 -1 0]", null, "[1 1 0]"], "change_in_formation_energy_meV": [6, 0, -79], "mean_distance_from_H_to_its_1_nearest_O_Å": [0.961, 0.962, 0.962], "mean_distance_from_O_to_its_1_nearest_H_Å": [0.961, 0.962, 0.962]}, "(+2/+1)_above_the_valence_band_eV": [0.575, 0.573, 0.603]}}, "run_times": ["HSE06 relaxation and search for lower states of the perfect supercell, in the DFT code (160 atoms): 33 s on one H200.", "HSE06 relaxation and search for lower states, in the DFT code (162 atoms): 49 s on one H100.", "HSE06 relaxations and searches for lower states under strain of the perfect supercell, in the DFT code (160 atoms): 53 s on one H100.", "HSE06 relaxations and searches for lower states under strain of the perfect supercell, in the DFT code, 6 runs (160 atoms): 51 to 116 s each on one H200.", "HSE06 relaxations and searches for lower states under strain, in the DFT code, 2 runs (162 atoms): 220 to 284 s each on one H100.", "HSE06 relaxation and search for lower states, in the DFT code, 2 runs (162 atoms): 34 to 39 s each on one H200.", "HSE06 relaxations and searches for lower states under strain, in the DFT code (162 atoms): 210 s on one H200.", "DD-r²SCAN relaxation and search for lower states of the perfect supercell, in the DFT code (160 atoms): 50 s on one H100.", "DD-r²SCAN relaxation and search for lower states, in the DFT code (162 atoms): 64 s on one H100.", "DD-r²SCAN relaxation and search for lower states, in the DFT code, 2 runs (162 atoms): 47 to 49 s each on one H200.", "r²SCAN relaxation and search for lower states of the perfect supercell, in the DFT code (160 atoms): 91 s on 16 vCPUs (AMD EPYC).", "r²SCAN relaxation and search for lower states, in the DFT code, 3 runs (162 atoms): 130 to 253 s each on 16 vCPUs (AMD EPYC)."]}